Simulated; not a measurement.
{"material": "I4/mmm HfH₂(112) on C2/c LiTa₃O₈(010)", "family": "metals on semiconductors and insulators", "design": {"substrate": "LiTa3O8", "film": "HfH2", "fit": 1}, "method": "One abrupt interface between two stoichiometric slabs in vacuum, at 0 K, with the film strained to the substrate. Indices are on the axes of each space group's standard setting. Each crystal was relaxed beforehand in r²SCAN+rVV10 in VASP. The learned potential PET-MAD ranked its faces and endings, and with D3 chose the arrangement, and but for magnetic metals and some other magnets set the film's thinning and inner displacements and each slab's far face, which DFT holds as they are. r²SCAN+rVV10 in our DFT code (PAW, 480 eV, dipole correction) relaxed up to 6 Å on each side of the interface, and the same atoms of each slab alone, for up to three pairs of endings. The values are those of the pair with the highest work of separation less the cost of its two cuts, which is the potential's less what the bare slabs gain in DFT. Band edges are those of the unstrained bulk crystals in HSE06, plus any spin–orbit shift from r²SCAN in VASP, lined up by the atoms' potentials in each slab's middle, and followed to the interface along any field there.", "check_against_measurements": {"summary": "The barriers were compared with published measurements on 249 pairs, whatever face was measured and with a pair's two barriers related by its measured gap, and were 0.45 eV off for electrons and 0.53 for holes (root mean square), with the largest misses on wide gaps. Their differences between two substrates under one metal beat predicting none, though for electrons only narrowly without the gaps of over 5 eV, but those between two metals on one substrate didn't: they were 0.44 eV off against 0.38, though 70% of those measured at 0.2 eV or more had the right sign. The works were compared with those of 62 pairs, mostly from liquid drops on ceramics or glass and then raised by 28% (the median by which the solid metals' calculated surface energies exceed their liquids' measured surface tensions), and were 0.76 J/m² too high on average, most of all on nitrides, SiC and diamond, and their differences were worse than predicting none (1.04 against 0.54 J/m²). The dipole is unchecked. Where two metals' barriers were calculated to differ by 0.65 eV or more, the measured difference was typically a third of that, so a ranking of metals is the calculation's, and may not hold in real contacts. The 25 electron barriers that were calculated at 0.6 eV or less, with 1.5 eV or more for holes, were 0.5 eV too low on average. About a fifth of the library was added after this comparison: most of its magnets, ordered alloys and semimetals, every crystal of over 24 atoms, and those with Pr, Nd or a noble gas. Eleven electron barriers with those metals, seven of them Cr's, were then 0.77 eV off, or 0.43 without Cr on BN, which was 2.2 eV too low. Three more were stopped unfinished.", "properties": {"electron barrier": {"bar": "missed, with an error in a change of substrate of 0.63 eV, against a bar of 0.40 and 1.31 for predicting no change", "least_change_taken_as_resolved": "0.65 eV"}, "hole barrier": {"bar": "missed, with an error in a change of substrate of 0.80 eV, against a bar of 0.40 and 1.71 for predicting no change", "least_change_taken_as_resolved": "0.8 eV"}}, "failed": {"a barrier's change between two metals on one substrate": "an error of 0.44 eV, against a bar of 0.40 and 0.38 for predicting no change", "work of separation": "an error in a change of 1.04 J/m², against a bar of 0.45 and 0.54 for predicting no change"}}, "known_limit": "Against measurements of liquid metals on crystals with a gap, this method's works of separation did worse than predicting no change. They are those of ideal, clean faces, and can be many times the measured ones, above all on diamond, SiC and nitrides.", "warnings": ["Nothing tests how far the two crystals would react in time, or whether this interface could be grown. Other faces, endings or oxygen contents can give very different values."], "caution": "Some of these results are doubtful; see the notes after them.", "substrate": {"formula": "LiTa3O8", "space_group": "C2/c", "lattice_lengths_A": [9.385, 11.5, 5.027], "face": "(010)", "cells_in_the_ending": 1, "outer_planes_before_relaxing": "O₄, LiTa at 0.4 Å, Ta₂O₂ at 1.4 Å, O₂ at 1.7 Å", "on_the_relaxed_bare_face": "each element's outermost atom lies at a depth of 0.0 Å for O, 0.4 Å for Li and 0.9 Å for Ta", "hse06_gap_eV": 4.91, "r2scan_rvv10_gap_without_spin_orbit_coupling_eV": 3.9, "spin_orbit_coupling_included": true, "bare_ionisation_energy_eV": 8.93, "bare_electron_affinity_eV": 4.03}, "film": {"formula": "HfH2", "space_group": "I4/mmm", "lattice_lengths_A": [3.45, 3.45, 4.309], "face": "(112)", "cells_in_the_ending": 1, "outer_planes_before_relaxing": "HfH₂, HfH₂ at 1.6 Å", "on_the_relaxed_bare_face": "each element's outermost atom lies at a depth of 0.0 Å for H and 0.4 Å for Hf", "note": "The lattice lengths are the unstrained crystal's, and the bare levels the strained film's.", "bare_work_function_eV": 3.34}, "fit": "3 cells of HfH₂(112) on 1 of LiTa₃O₈(010), with [1-10] along [001], in 47.2 Å² and 159 atoms; the film is strained by +3.1% and −4.0% in the plane and +0.0% along its normal", "values": {"electron_barrier_eV": 0.91, "hole_barrier_eV": 3.99, "work_of_separation_J_per_m2": 2.17, "shortest_distance_across_A": 1.92, "interface_dipole_eV": -1.6}, "standard_errors": {}, "definitions": {"electron_barrier_eV": "The substrate's conduction edge less the Fermi level.", "hole_barrier_eV": "The Fermi level less the substrate's valence edge.", "work_of_separation_J_per_m2": "The energy to part the interface into two relaxed slabs, with the film still strained.", "shortest_distance_across_A": "The shortest distance between an atom of the substrate and one of the film.", "interface_dipole_eV": "How far joining raises the film's levels against the substrate's, from where a common vacuum level puts them."}, "search": ["the learned potential PET-MAD, with D3's dispersion, relaxed 32 placings, and has a work of separation of 2.18 J/m² for this one", "LiTa₃O₈ ends, before relaxing and in one cell of its face, in O₄, LiTa at 0.4 Å, Ta₂O₂ at 1.4 Å, O₂ at 1.7 Å", "HfH₂ ends, before relaxing and in one cell of its face, in HfH₂, HfH₂ at 1.6 Å"], "other_endings": [], "bonding": "shortest distance across 1.92 Å (H–Ta, the film's atom first); contacts within 1.17 times their covalent radii and 0.7 Å of both atoms' shortest: H–Ta 4.2 per nm² at 1.92–2.07 Å, Hf–O 12.7 per nm² at 2.10–2.66 Å", "structure": {"cell_A": [[5.027, 0.0, 0.0], [-0.126, 9.384, 0.0], [0.0, 0.0, 48.0]], "symbols": "O O O O Ta Li Ta Ta O O O O O O O O Ta Ta Li Ta O O O O O O O O Ta Li Ta Ta O O O O O O O O Ta Ta Li Ta O O O O O O O O Ta Li Ta Ta O O O O O O O O Ta Ta Li Ta O O O O O O O O Ta Li Ta Ta O O O O O O O O Ta Ta Li Ta O O O O Hf H H Hf H H Hf H H Hf H H Hf H H Hf H H Hf H H Hf H H Hf H H Hf H H Hf H H Hf H H Hf H H Hf H H Hf H H Hf H H Hf H H Hf H H Hf H H Hf H H Hf H H", "substrate_atoms": 96, "positions_from_the_learned_potential_A": [[0.41, 5.91, 7.3], [1.97, 3.48, 7.31], [2.35, 8.29, 7.39], [0.04, 1.09, 7.4], [3.64, 9.38, 8.18], [3.71, 4.69, 7.74], [1.27, 6.87, 8.48], [1.11, 2.51, 8.48], [4.74, 8.11, 8.98], [2.67, 1.28, 8.98], [2.91, 6.03, 8.97], [4.5, 3.36, 8.97], [1.99, 3.36, 10.13], [0.4, 6.02, 10.12], [0.17, 1.16, 10.24], [2.22, 8.23, 10.23], [3.63, 2.51, 10.57], [3.79, 6.87, 10.56], [1.2, 4.69, 11.36], [1.13, 9.38, 11.44], [2.81, 1.16, 11.67], [4.6, 8.22, 11.67], [4.47, 3.63, 11.8], [2.95, 5.76, 11.8], [0.49, 1.09, 13.01], [1.89, 8.29, 13.01], [2.08, 3.6, 13.22], [0.3, 5.79, 13.22], [3.71, 4.69, 13.33], [3.77, 0.0, 13.45], [1.21, 2.25, 14.28], [1.18, 7.13, 14.28], [4.57, 3.44, 14.57], [2.84, 5.94, 14.57], [2.83, 1.35, 14.7], [4.58, 8.03, 14.7], [2.07, 8.03, 15.85], [0.32, 1.35, 15.85], [0.33, 5.94, 15.99], [2.06, 3.44, 15.99], [3.69, 7.13, 16.27], [3.72, 2.25, 16.27], [1.26, 0.0, 17.1], [1.19, 4.69, 17.23], [2.82, 5.79, 17.34], [4.6, 3.6, 17.34], [4.41, 8.29, 17.55], [3.01, 1.09, 17.55], [0.43, 5.79, 18.76], [1.96, 3.6, 18.76], [2.02, 8.29, 18.97], [0.37, 1.1, 18.97], [3.77, 0.0, 19.08], [3.71, 4.69, 19.2], [1.15, 6.95, 20.03], [1.24, 2.44, 20.03], [4.51, 8.14, 20.32], [2.91, 1.25, 20.32], [2.77, 6.04, 20.45], [4.65, 3.34, 20.45], [2.13, 3.34, 21.6], [0.25, 6.04, 21.6], [0.39, 1.25, 21.74], [1.99, 8.14, 21.74], [3.75, 2.44, 22.02], [3.66, 6.95, 22.02], [1.19, 4.69, 22.85], [1.26, 0.0, 22.98], [2.88, 1.1, 23.09], [4.53, 8.29, 23.09], [4.47, 3.6, 23.3], [2.94, 5.79, 23.3], [0.46, 1.1, 24.52], [1.92, 8.28, 24.52], [2.09, 3.6, 24.78], [0.31, 5.76, 24.8], [3.7, 4.69, 24.78], [3.65, 9.38, 24.78], [1.14, 2.26, 25.77], [1.25, 7.11, 25.77], [4.55, 3.44, 26.1], [2.87, 5.94, 26.11], [2.76, 1.33, 26.21], [4.63, 8.02, 26.19], [2.05, 8.04, 27.36], [0.31, 1.34, 27.33], [0.34, 5.95, 27.79], [2.04, 3.46, 27.7], [3.74, 7.19, 27.72], [3.67, 2.23, 27.68], [0.99, 9.33, 28.32], [1.19, 4.67, 28.97], [2.84, 5.89, 28.92], [4.62, 3.47, 28.88], [4.35, 8.4, 28.97], [3.15, 1.23, 29.18], [3.64, 3.46, 40.3], [4.87, 5.02, 40.7], [2.37, 5.0, 40.69], [1.1, 4.91, 39.01], [2.34, 3.36, 38.88], [4.93, 3.34, 38.88], [3.63, 3.25, 37.28], [4.92, 4.82, 37.33], [2.29, 4.8, 37.33], [1.09, 4.69, 35.7], [2.39, 3.13, 35.7], [4.86, 3.12, 35.71], [3.62, 3.06, 34.07], [4.93, 4.62, 34.04], [2.29, 4.6, 34.05], [1.1, 4.55, 32.33], [2.43, 3.01, 32.42], [4.86, 2.99, 32.43], [3.74, 2.85, 30.79], [0.0, 4.77, 30.64], [2.29, 4.28, 30.61], [3.6, 6.59, 40.3], [4.82, 8.15, 40.7], [2.33, 8.12, 40.69], [1.06, 8.04, 39.01], [2.29, 6.49, 38.88], [4.89, 6.47, 38.88], [3.59, 6.38, 37.28], [4.88, 7.95, 37.33], [2.25, 7.93, 37.33], [1.05, 7.82, 35.7], [2.35, 6.26, 35.7], [4.81, 6.25, 35.71], [3.59, 6.16, 34.11], [4.84, 7.74, 34.08], [2.29, 7.72, 34.1], [1.05, 7.69, 32.45], [2.33, 6.12, 32.52], [4.81, 6.09, 32.48], [3.47, 6.04, 30.93], [4.75, 7.56, 31.01], [2.26, 7.7, 30.79], [3.68, 0.33, 40.3], [4.91, 1.89, 40.7], [2.41, 1.87, 40.69], [1.14, 1.78, 39.01], [2.38, 0.24, 38.88], [4.98, 0.21, 38.88], [3.67, 0.12, 37.28], [4.97, 1.69, 37.33], [2.34, 1.68, 37.33], [1.13, 1.56, 35.7], [2.44, 0.01, 35.7], [4.77, 9.37, 35.71], [3.54, 9.3, 34.1], [4.91, 1.5, 34.11], [2.37, 1.48, 34.09], [1.14, 1.43, 32.46], [2.33, 9.24, 32.46], [4.77, 9.24, 32.46], [3.6, 9.22, 30.8], [0.07, 1.34, 30.76], [2.46, 1.38, 31.13]], "relaxed_positions_A": [[0.41, 5.91, 7.3], [1.97, 3.48, 7.31], [2.35, 8.29, 7.39], [0.04, 1.09, 7.4], [3.64, 9.38, 8.18], [3.71, 4.69, 7.74], [1.27, 6.87, 8.48], [1.11, 2.51, 8.48], [4.74, 8.11, 8.98], [2.67, 1.28, 8.98], [2.91, 6.03, 8.97], [4.5, 3.36, 8.97], [1.99, 3.36, 10.13], [0.4, 6.02, 10.12], [0.17, 1.16, 10.24], [2.22, 8.23, 10.23], [3.63, 2.51, 10.57], [3.79, 6.87, 10.56], [1.2, 4.69, 11.36], [1.13, 9.38, 11.44], [2.81, 1.16, 11.67], [4.6, 8.22, 11.67], [4.47, 3.63, 11.8], [2.95, 5.76, 11.8], [0.49, 1.09, 13.01], [1.89, 8.29, 13.01], [2.08, 3.6, 13.22], [0.3, 5.79, 13.22], [3.71, 4.69, 13.33], [3.77, 0.0, 13.45], [1.21, 2.25, 14.28], [1.18, 7.13, 14.28], [4.57, 3.44, 14.57], [2.84, 5.94, 14.57], [2.83, 1.35, 14.7], [4.58, 8.03, 14.7], [2.07, 8.03, 15.85], [0.32, 1.35, 15.85], [0.33, 5.94, 15.99], [2.06, 3.44, 15.99], [3.69, 7.13, 16.27], [3.72, 2.25, 16.27], [1.26, 0.0, 17.1], [1.19, 4.69, 17.23], [2.82, 5.79, 17.34], [4.6, 3.6, 17.34], [4.41, 8.29, 17.55], [3.01, 1.09, 17.55], [0.43, 5.79, 18.76], [1.96, 3.6, 18.76], [2.02, 8.29, 18.97], [0.37, 1.1, 18.97], [3.77, 0.0, 19.08], [3.71, 4.69, 19.2], [1.15, 6.95, 20.03], [1.24, 2.44, 20.03], [4.51, 8.14, 20.32], [2.91, 1.25, 20.32], [2.77, 6.04, 20.45], [4.65, 3.34, 20.45], [2.13, 3.34, 21.6], [0.25, 6.04, 21.6], [0.39, 1.25, 21.74], [1.99, 8.14, 21.74], [3.75, 2.44, 22.02], [3.66, 6.95, 22.02], [1.19, 4.69, 22.85], [1.26, 0.0, 22.98], [2.88, 1.1, 23.09], [4.53, 8.29, 23.09], [4.47, 3.6, 23.3], [2.94, 5.79, 23.3], [0.53, 1.09, 24.51], [1.89, 8.24, 24.49], [2.09, 3.59, 24.68], [0.29, 5.77, 24.73], [3.69, 4.67, 24.8], [3.67, 9.36, 24.91], [1.23, 2.27, 25.82], [1.2, 7.1, 25.79], [4.57, 3.44, 26.06], [2.86, 5.91, 26.1], [2.83, 1.25, 26.17], [4.62, 8.04, 26.25], [2.08, 8.01, 27.3], [0.31, 1.33, 27.3], [0.31, 5.9, 27.53], [2.09, 3.37, 27.43], [3.72, 7.04, 27.73], [3.65, 2.29, 27.62], [0.82, 9.18, 28.1], [0.87, 4.98, 29.27], [2.56, 5.98, 28.97], [4.59, 3.55, 28.91], [4.19, 8.27, 29.08], [3.24, 1.34, 29.22], [3.72, 3.54, 40.32], [4.95, 5.1, 40.73], [2.45, 5.07, 40.72], [1.18, 4.99, 39.04], [2.42, 3.44, 38.91], [5.01, 3.42, 38.9], [3.71, 3.33, 37.31], [5.0, 4.9, 37.36], [2.37, 4.88, 37.36], [1.17, 4.77, 35.73], [2.47, 3.21, 35.73], [4.94, 3.2, 35.73], [3.7, 3.12, 34.12], [4.99, 4.69, 34.08], [2.38, 4.68, 34.08], [1.18, 4.64, 32.4], [2.48, 3.1, 32.47], [4.89, 3.08, 32.44], [3.74, 2.98, 30.76], [-0.13, 4.71, 30.89], [2.28, 4.47, 30.69], [3.68, 6.67, 40.32], [4.9, 8.23, 40.73], [2.41, 8.2, 40.72], [1.14, 8.12, 39.04], [2.37, 6.57, 38.91], [4.97, 6.55, 38.9], [3.67, 6.46, 37.31], [4.96, 8.03, 37.36], [2.33, 8.01, 37.36], [1.13, 7.9, 35.73], [2.43, 6.34, 35.73], [4.89, 6.32, 35.73], [3.67, 6.23, 34.12], [4.94, 7.81, 34.1], [2.35, 7.8, 34.11], [1.15, 7.78, 32.43], [2.45, 6.21, 32.46], [4.88, 6.2, 32.49], [3.6, 6.29, 30.76], [4.83, 7.78, 31.07], [2.27, 7.88, 30.78], [3.76, 0.41, 40.32], [4.99, 1.97, 40.73], [2.49, 1.95, 40.72], [1.22, 1.86, 39.04], [2.46, 0.32, 38.91], [5.05, 0.29, 38.9], [3.75, 0.2, 37.31], [5.04, 1.77, 37.36], [2.41, 1.76, 37.36], [1.21, 1.64, 35.73], [2.52, 0.08, 35.73], [4.85, 9.45, 35.73], [3.62, 9.36, 34.13], [4.99, 1.57, 34.13], [2.43, 1.55, 34.11], [1.17, 1.5, 32.46], [2.41, 9.34, 32.49], [4.81, 9.33, 32.47], [3.62, 9.37, 30.77], [0.11, 1.5, 30.8], [2.49, 1.51, 31.15]], "largest_force_eV_per_A": 0.075}, "notes_on_the_results": {"warnings": ["The crystals have begun to react or mix, and the values include that. These atoms have lost at least half of their shortest bonds to their own crystal, and are bonded to the other: 1 O of LiTa₃O₈ (from Li to Hf)."]}, "run_times": ["structure search with the learned potential PET-MAD and D3 (159 atoms): 430 s on 16 vCPUs (AMD EPYC).", "r²SCAN+rVV10 potentials and edges of a bulk crystal in our DFT code (24 atoms): 10 s on 16 vCPUs (AMD EPYC).", "HSE06 band edges of a bulk crystal in our DFT code (24 atoms): 12 s on 60 vCPUs (AMD EPYC).", "r²SCAN+rVV10 relaxation of a slab in our DFT code, 3 runs (63 to 159 atoms): 68 to 1,198 s each on 16 vCPUs (Intel Xeon).", "r²SCAN+rVV10 single point of a slab in our DFT code, 3 runs (63 to 159 atoms): 153 to 526 s each on 16 vCPUs (Intel Xeon)."]}